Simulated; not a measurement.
{"material": "Pm-3m RuAl(100) on Pnma Mg₂SiO₄(100)", "family": "metals on semiconductors and insulators", "design": {"substrate": "Mg2SiO4", "film": "RuAl", "fit": 1}, "method": "One abrupt interface between two stoichiometric slabs in vacuum, at 0 K, with the film strained to the substrate. Indices are on the axes of each space group's standard setting. Each crystal was relaxed beforehand in r²SCAN+rVV10 in VASP. The learned potential PET-MAD ranked its faces and endings, and with D3 chose the arrangement, and but for magnetic metals and some other magnets set the film's thinning and inner displacements and each slab's far face, which DFT holds as they are. r²SCAN+rVV10 in our DFT code (PAW, 480 eV, dipole correction) relaxed up to 6 Å on each side of the interface, and the same atoms of each slab alone, for up to three pairs of endings. The values are those of the pair with the highest work of separation less the cost of its two cuts, which is the potential's less what the bare slabs gain in DFT. Band edges are those of the unstrained bulk crystals in HSE06, plus any spin–orbit shift from r²SCAN in VASP, lined up by the atoms' potentials in each slab's middle, and followed to the interface along any field there.", "check_against_measurements": {"summary": "The barriers were compared with published measurements on 249 pairs, whatever face was measured and with a pair's two barriers related by its measured gap, and were 0.45 eV off for electrons and 0.53 for holes (root mean square), with the largest misses on wide gaps. Their differences between two substrates under one metal beat predicting none, though for electrons only narrowly without the gaps of over 5 eV, but those between two metals on one substrate didn't: they were 0.44 eV off against 0.38, though 70% of those measured at 0.2 eV or more had the right sign. The works were compared with those of 62 pairs, mostly from liquid drops on ceramics or glass and then raised by 28% (the median by which the solid metals' calculated surface energies exceed their liquids' measured surface tensions), and were 0.76 J/m² too high on average, most of all on nitrides, SiC and diamond, and their differences were worse than predicting none (1.04 against 0.54 J/m²). The dipole is unchecked. Where two metals' barriers were calculated to differ by 0.65 eV or more, the measured difference was typically a third of that, so a ranking of metals is the calculation's, and may not hold in real contacts. The 25 electron barriers that were calculated at 0.6 eV or less, with 1.5 eV or more for holes, were 0.5 eV too low on average. About a fifth of the library was added after this comparison: most of its magnets, ordered alloys and semimetals, every crystal of over 24 atoms, and those with Pr, Nd or a noble gas. Eleven electron barriers with those metals, seven of them Cr's, were then 0.77 eV off, or 0.43 without Cr on BN, which was 2.2 eV too low. Three more were stopped unfinished.", "properties": {"electron barrier": {"bar": "missed, with an error in a change of substrate of 0.63 eV, against a bar of 0.40 and 1.31 for predicting no change", "least_change_taken_as_resolved": "0.65 eV"}, "hole barrier": {"bar": "missed, with an error in a change of substrate of 0.80 eV, against a bar of 0.40 and 1.71 for predicting no change", "least_change_taken_as_resolved": "0.8 eV"}}, "failed": {"a barrier's change between two metals on one substrate": "an error of 0.44 eV, against a bar of 0.40 and 0.38 for predicting no change", "work of separation": "an error in a change of 1.04 J/m², against a bar of 0.45 and 0.54 for predicting no change"}}, "known_limit": "Against measurements of liquid metals on crystals with a gap, this method's works of separation did worse than predicting no change. They are those of ideal, clean faces, and can be many times the measured ones, above all on diamond, SiC and nitrides.", "warnings": ["Only those faces of Mg₂SiO₄ that have small cells were tried, so it may have one of lower energy.", "Nothing tests how far the two crystals would react in time, or whether this interface could be grown. Other faces, endings or oxygen contents can give very different values."], "substrate": {"formula": "Mg2SiO4", "space_group": "Pnma", "lattice_lengths_A": [10.116, 5.941, 4.739], "face": "(100)", "cells_in_the_ending": 1, "outer_planes_before_relaxing": "Mg, O₂ at 0.6 Å, SiO at 1.3 Å, O at 1.7 Å", "on_the_relaxed_bare_face": "each element's outermost atom lies at a depth of 0.0 Å for Mg, 0.2 Å for O and 0.9 Å for Si", "hse06_gap_eV": 6.78, "r2scan_rvv10_gap_without_spin_orbit_coupling_eV": 5.67, "spin_orbit_coupling_included": false, "bare_ionisation_energy_eV": 6.57, "bare_electron_affinity_eV": -0.21}, "film": {"formula": "RuAl", "space_group": "Pm-3m", "lattice_lengths_A": [2.979, 2.979, 2.979], "face": "(100)", "cells_in_the_ending": 1, "outer_planes_before_relaxing": "Ru, Al at 1.5 Å, Ru at 3.0 Å", "on_the_relaxed_bare_face": "each element's outermost atom lies at a depth of 0.0 Å for Ru and 1.3 Å for Al", "note": "The lattice lengths are the unstrained crystal's, and the bare levels the strained film's.", "bare_work_function_eV": 4.58}, "fit": "10 cells of RuAl(100) on 3 of Mg₂SiO₄(100), with [010] along [010], in 84.5 Å² and 248 atoms; the film is strained by −0.3% and −4.5% in the plane and +2.7% along its normal", "values": {"electron_barrier_eV": 2.95, "hole_barrier_eV": 3.84, "work_of_separation_J_per_m2": 1.77, "shortest_distance_across_A": 2.17, "interface_dipole_eV": 1.84}, "standard_errors": {}, "definitions": {"electron_barrier_eV": "The substrate's conduction edge less the Fermi level.", "hole_barrier_eV": "The Fermi level less the substrate's valence edge.", "work_of_separation_J_per_m2": "The energy to part the interface into two relaxed slabs, with the film still strained.", "shortest_distance_across_A": "The shortest distance between an atom of the substrate and one of the film.", "interface_dipole_eV": "How far joining raises the film's levels against the substrate's, from where a common vacuum level puts them."}, "search": ["the learned potential PET-MAD, with D3's dispersion, relaxed 32 placings of 2 pairs of endings, and has a work of separation of 1.88 J/m² for this one", "Mg₂SiO₄ ends, before relaxing and in one cell of its face, in Mg, O₂ at 0.6 Å, SiO at 1.3 Å, O at 1.7 Å", "RuAl ends, before relaxing and in one cell of its face, in Ru, Al at 1.5 Å, Ru at 3.0 Å"], "other_endings": ["in the same DFT with RuAl ending in Al, Ru at 1.5 Å, Al at 3.0 Å, which ranks 0.59 J/m² behind: electron barrier 1.16 eV, hole barrier 5.62 eV, dipole +2.15 eV and work of separation 1.21 J/m², with a bare work function of 3.11 eV for RuAl and Al–O nearest across (its joined cell's furthest atom, of Mg, moved 0.58 Å; less sure, for a field in a slab)"], "bonding": "shortest distance across 2.17 Å (Ru–O, the film's atom first); contacts within 1.17 times their covalent radii and 0.7 Å of both atoms' shortest: Ru–O 7.1 per nm² at 2.17–2.28 Å, Ru–Mg 11.8 per nm² at 2.61–2.92 Å, Al–Mg 1.2 per nm² at 3.02 Å", "structure": {"cell_A": [[0.0, 5.941, 0.0], [-14.218, 0.0, 0.0], [0.0, 0.0, 44.8]], "symbols": "Mg O O Si O O Mg Mg O O Si O O Mg Mg O O Si O O Mg Mg O O Si O O Mg Mg O O Si O O Mg Mg O O Si O O Mg Mg O O Si O O Mg Mg O O Si O O Mg Mg O O Si O O Mg Mg O O Si O O Mg Mg O O Si O O Mg Mg O O Si O O Mg Mg O O Si O O Mg Mg O O Si O O Mg Mg O O Si O O Mg Mg O O Si O O Mg Mg O O Si O O Mg Mg O O Si O O Mg Mg O O Si O O Mg Mg O O Si O O Mg Mg O O Si O O Mg Mg O O Si O O Mg Mg O O Si O O Mg Mg O O Si O O Mg Al Ru Al Ru Al Ru Al Ru Al Ru Al Ru Al Ru Al Ru Al Ru Al Ru Al Ru Al Ru Al Ru Al Ru Al Ru Al Ru Al Ru Al Ru Al Ru Al Ru Al Ru Al Ru Al Ru Al Ru Al Ru Al Ru Al Ru Al Ru Al Ru Al Ru Al Ru Al Ru Al Ru Al Ru Al Ru Al Ru Al Ru Al Ru Al Ru Al Ru", "substrate_atoms": 168, "positions_from_the_learned_potential_A": [[-7.3, 4.46, 6.72], [-8.16, 0.15, 6.94], [-8.15, 2.82, 6.94], [-7.5, 1.49, 7.61], [-5.91, 1.49, 7.77], [-6.01, 4.46, 8.11], [-9.51, 2.93, 8.6], [-9.51, 0.05, 8.6], [-8.21, 1.49, 9.13], [-8.36, 4.46, 9.51], [-6.76, 4.46, 9.62], [-6.05, 5.75, 10.31], [-6.05, 3.16, 10.3], [-7.09, 1.49, 10.85], [-9.43, 4.46, 11.42], [-8.42, 0.19, 12.02], [-8.42, 2.78, 12.02], [-9.13, 1.49, 12.73], [-6.01, 1.49, 12.75], [-5.79, 4.46, 13.13], [-7.11, 2.97, 13.68], [-7.11, 0.0, 13.68], [-8.43, 1.49, 14.23], [-8.21, 4.46, 14.61], [-5.09, 4.46, 14.63], [-5.8, 5.75, 15.33], [-5.8, 3.16, 15.33], [-4.78, 1.49, 15.94], [-7.15, 4.46, 16.47], [-8.17, 0.19, 17.08], [-8.17, 2.78, 17.08], [-7.46, 1.49, 17.79], [-5.84, 1.49, 17.81], [-6.06, 4.46, 18.19], [-9.48, 2.97, 18.74], [-9.48, 0.0, 18.74], [-8.16, 1.49, 19.29], [-8.38, 4.46, 19.66], [-6.76, 4.46, 19.69], [-6.05, 5.75, 20.39], [-6.05, 3.16, 20.39], [-7.06, 1.49, 20.96], [-9.47, 4.46, 21.55], [-8.44, 0.19, 22.03], [-8.44, 2.78, 22.03], [-9.13, 1.48, 22.73], [-5.99, 1.48, 22.8], [-5.77, 4.45, 23.25], [-7.12, 3.0, 23.68], [-7.12, 5.91, 23.68], [-8.32, 1.48, 24.17], [-8.2, 4.46, 24.47], [-5.19, 4.45, 24.81], [-5.93, 5.8, 25.41], [-5.93, 3.11, 25.41], [-4.94, 1.49, 25.9], [-2.56, 4.46, 6.72], [-3.42, 0.15, 6.94], [-3.41, 2.82, 6.94], [-2.76, 1.49, 7.61], [-1.18, 1.49, 7.77], [-1.27, 4.46, 8.11], [-4.77, 2.93, 8.6], [-4.78, 0.05, 8.6], [-3.47, 1.49, 9.13], [-3.62, 4.46, 9.51], [-2.02, 4.46, 9.62], [-1.31, 5.75, 10.31], [-1.31, 3.16, 10.3], [-2.35, 1.49, 10.85], [-4.69, 4.46, 11.42], [-3.68, 0.19, 12.02], [-3.68, 2.78, 12.02], [-4.39, 1.49, 12.73], [-1.27, 1.49, 12.75], [-1.05, 4.46, 13.13], [-2.37, 2.97, 13.68], [-2.37, 0.0, 13.68], [-3.69, 1.49, 14.23], [-3.47, 4.46, 14.61], [-0.35, 4.46, 14.63], [-1.06, 5.75, 15.33], [-1.06, 3.16, 15.33], [-0.04, 1.49, 15.94], [-2.41, 4.46, 16.47], [-3.43, 0.19, 17.08], [-3.43, 2.78, 17.08], [-2.72, 1.49, 17.79], [-1.1, 1.49, 17.81], [-1.32, 4.46, 18.19], [-4.74, 2.97, 18.74], [-4.74, 0.0, 18.74], [-3.42, 1.49, 19.29], [-3.64, 4.46, 19.66], [-2.02, 4.46, 19.69], [-1.31, 5.75, 20.39], [-1.31, 3.16, 20.39], [-2.31, 1.49, 21.02], [-4.67, 4.46, 21.55], [-3.65, 0.19, 22.15], [-3.65, 2.78, 22.15], [-4.38, 1.48, 22.81], [-1.26, 1.48, 22.95], [-1.09, 4.45, 23.37], [-2.42, 2.99, 23.92], [-2.42, 5.92, 23.92], [-3.73, 1.49, 24.34], [-3.58, 4.45, 24.77], [-0.34, 4.45, 24.86], [-1.01, 5.81, 25.51], [-1.01, 3.1, 25.51], [-14.1, 1.48, 25.99], [-12.04, 4.46, 6.72], [-12.89, 0.15, 6.94], [-12.89, 2.82, 6.94], [-12.24, 1.49, 7.61], [-10.65, 1.49, 7.77], [-10.75, 4.46, 8.11], [-0.04, 2.93, 8.6], [-0.04, 0.05, 8.6], [-12.95, 1.49, 9.13], [-13.1, 4.46, 9.51], [-11.49, 4.46, 9.62], [-10.79, 5.75, 10.31], [-10.79, 3.16, 10.3], [-11.83, 1.49, 10.85], [-14.17, 4.46, 11.42], [-13.16, 0.19, 12.02], [-13.16, 2.78, 12.02], [-13.87, 1.49, 12.73], [-10.75, 1.49, 12.75], [-10.53, 4.46, 13.13], [-11.85, 2.97, 13.68], [-11.85, 0.0, 13.68], [-13.16, 1.49, 14.23], [-12.95, 4.46, 14.61], [-9.83, 4.46, 14.63], [-10.54, 5.75, 15.33], [-10.54, 3.16, 15.33], [-9.52, 1.49, 15.94], [-11.89, 4.46, 16.47], [-12.91, 0.19, 17.08], [-12.91, 2.78, 17.08], [-12.2, 1.49, 17.79], [-10.58, 1.49, 17.81], [-10.8, 4.46, 18.19], [0.0, 2.97, 18.74], [0.0, 0.0, 18.74], [-12.9, 1.49, 19.29], [-13.12, 4.46, 19.66], [-11.5, 4.46, 19.69], [-10.79, 5.75, 20.39], [-10.79, 3.16, 20.39], [-11.82, 1.49, 21.01], [-14.2, 4.45, 21.59], [-13.17, 0.18, 22.16], [-13.17, 2.78, 22.16], [-13.87, 1.48, 22.86], [-10.74, 1.48, 22.88], [-10.58, 4.45, 23.32], [-11.83, 2.99, 23.88], [-11.83, 5.92, 23.88], [-13.1, 1.49, 24.34], [-12.96, 4.46, 24.75], [-9.75, 4.46, 24.78], [-10.33, 5.82, 25.48], [-10.33, 3.09, 25.48], [-9.13, 1.48, 25.86], [-8.31, 1.49, 38.08], [-9.74, 5.94, 36.74], [-8.31, 1.49, 35.19], [-9.74, 0.0, 33.7], [-8.31, 1.49, 32.21], [-9.68, 0.02, 30.64], [-8.3, 1.49, 28.89], [-9.94, 5.83, 27.69], [-5.47, 1.49, 38.08], [-6.89, 5.94, 36.74], [-5.47, 1.49, 35.19], [-6.89, 0.0, 33.7], [-5.49, 1.49, 32.18], [-6.93, 0.03, 30.61], [-5.45, 1.49, 29.03], [-6.74, 5.88, 27.53], [-2.63, 1.49, 38.08], [-4.05, 5.94, 36.74], [-2.63, 1.49, 35.19], [-4.05, 0.0, 33.7], [-2.64, 1.49, 32.2], [-4.08, 0.02, 30.68], [-2.59, 1.48, 29.21], [-3.89, 5.74, 27.77], [-14.0, 1.49, 38.08], [-1.21, 5.94, 36.74], [-14.0, 1.49, 35.19], [-1.21, 0.0, 33.7], [-13.99, 1.49, 32.23], [-1.18, 0.03, 30.71], [-14.02, 1.49, 29.04], [-1.31, 5.84, 27.67], [-11.16, 1.49, 38.08], [-12.58, 5.94, 36.74], [-11.16, 1.49, 35.19], [-12.58, 0.0, 33.7], [-11.14, 1.49, 32.18], [-12.6, 0.02, 30.68], [-11.18, 1.49, 29.18], [-12.52, 5.77, 27.72], [-8.31, 4.46, 38.08], [-9.74, 2.97, 36.74], [-8.31, 4.46, 35.19], [-9.74, 2.97, 33.7], [-8.3, 4.46, 32.18], [-9.68, 2.95, 30.64], [-8.27, 4.46, 29.02], [-9.94, 3.08, 27.69], [-5.47, 4.46, 38.08], [-6.89, 2.97, 36.74], [-5.47, 4.46, 35.19], [-6.89, 2.97, 33.7], [-5.5, 4.46, 32.16], [-6.93, 2.94, 30.61], [-5.53, 4.46, 29.2], [-6.74, 3.03, 27.52], [-2.63, 4.46, 38.08], [-4.05, 2.97, 36.74], [-2.63, 4.46, 35.19], [-4.05, 2.97, 33.7], [-2.64, 4.46, 32.19], [-4.08, 2.96, 30.67], [-2.56, 4.46, 29.39], [-3.88, 3.17, 27.77], [-14.0, 4.46, 38.08], [-1.21, 2.97, 36.74], [-14.0, 4.46, 35.19], [-1.21, 2.97, 33.7], [-13.99, 4.46, 32.2], [-1.18, 2.94, 30.7], [-14.05, 4.46, 29.22], [-1.32, 3.07, 27.66], [-11.16, 4.46, 38.08], [-12.58, 2.97, 36.74], [-11.16, 4.46, 35.19], [-12.58, 2.97, 33.7], [-11.14, 4.46, 32.17], [-12.6, 2.95, 30.68], [-11.16, 4.46, 29.35], [-12.52, 3.15, 27.72]], "relaxed_positions_A": [[-7.3, 4.46, 6.72], [-8.16, 0.15, 6.94], [-8.15, 2.82, 6.94], [-7.5, 1.49, 7.61], [-5.91, 1.49, 7.77], [-6.01, 4.46, 8.11], [-9.51, 2.93, 8.6], [-9.51, 0.05, 8.6], [-8.21, 1.49, 9.13], [-8.36, 4.46, 9.51], [-6.76, 4.46, 9.62], [-6.05, 5.75, 10.31], [-6.05, 3.16, 10.3], [-7.09, 1.49, 10.85], [-9.43, 4.46, 11.42], [-8.42, 0.19, 12.02], [-8.42, 2.78, 12.02], [-9.13, 1.49, 12.73], [-6.01, 1.49, 12.75], [-5.79, 4.46, 13.13], [-7.11, 2.97, 13.68], [-7.11, 0.0, 13.68], [-8.43, 1.49, 14.23], [-8.21, 4.46, 14.61], [-5.09, 4.46, 14.63], [-5.8, 5.75, 15.33], [-5.8, 3.16, 15.33], [-4.78, 1.49, 15.94], [-7.15, 4.46, 16.47], [-8.17, 0.19, 17.08], [-8.17, 2.78, 17.08], [-7.46, 1.49, 17.79], [-5.84, 1.49, 17.81], [-6.06, 4.46, 18.19], [-9.48, 2.97, 18.74], [-9.48, 0.0, 18.74], [-8.16, 1.49, 19.29], [-8.38, 4.46, 19.66], [-6.76, 4.46, 19.69], [-6.05, 5.75, 20.39], [-6.05, 3.16, 20.39], [-7.06, 1.49, 20.96], [-9.47, 4.46, 21.54], [-8.43, 0.19, 22.05], [-8.43, 2.78, 22.05], [-9.13, 1.49, 22.75], [-5.99, 1.49, 22.82], [-5.78, 4.46, 23.27], [-7.12, 3.0, 23.69], [-7.12, 5.91, 23.69], [-8.33, 1.49, 24.2], [-8.21, 4.46, 24.51], [-5.17, 4.46, 24.82], [-5.9, 5.8, 25.43], [-5.9, 3.11, 25.43], [-4.9, 1.49, 25.91], [-2.56, 4.46, 6.72], [-3.42, 0.15, 6.94], [-3.41, 2.82, 6.94], [-2.76, 1.49, 7.61], [-1.18, 1.49, 7.77], [-1.27, 4.46, 8.11], [-4.77, 2.93, 8.6], [-4.78, 0.05, 8.6], [-3.47, 1.49, 9.13], [-3.62, 4.46, 9.51], [-2.02, 4.46, 9.62], [-1.31, 5.75, 10.31], [-1.31, 3.16, 10.3], [-2.35, 1.49, 10.85], [-4.69, 4.46, 11.42], [-3.68, 0.19, 12.02], [-3.68, 2.78, 12.02], [-4.39, 1.49, 12.73], [-1.27, 1.49, 12.75], [-1.05, 4.46, 13.13], [-2.37, 2.97, 13.68], [-2.37, 0.0, 13.68], [-3.69, 1.49, 14.23], [-3.47, 4.46, 14.61], [-0.35, 4.46, 14.63], [-1.06, 5.75, 15.33], [-1.06, 3.16, 15.33], [-0.04, 1.49, 15.94], [-2.41, 4.46, 16.47], [-3.43, 0.19, 17.08], [-3.43, 2.78, 17.08], [-2.72, 1.49, 17.79], [-1.1, 1.49, 17.81], [-1.32, 4.46, 18.19], [-4.74, 2.97, 18.74], [-4.74, 0.0, 18.74], [-3.42, 1.49, 19.29], [-3.64, 4.46, 19.66], [-2.02, 4.46, 19.69], [-1.31, 5.75, 20.39], [-1.31, 3.16, 20.39], [-2.31, 1.49, 21.01], [-4.68, 4.46, 21.55], [-3.65, 0.18, 22.15], [-3.65, 2.79, 22.15], [-4.38, 1.49, 22.82], [-1.26, 1.49, 22.95], [-1.08, 4.46, 23.37], [-2.41, 2.99, 23.9], [-2.41, 5.92, 23.9], [-3.71, 1.49, 24.35], [-3.57, 4.46, 24.78], [-0.34, 4.46, 24.86], [-1.0, 5.81, 25.53], [-1.0, 3.1, 25.53], [-14.11, 1.49, 26.0], [-12.04, 4.46, 6.72], [-12.89, 0.15, 6.94], [-12.89, 2.82, 6.94], [-12.24, 1.49, 7.61], [-10.65, 1.49, 7.77], [-10.75, 4.46, 8.11], [-0.04, 2.93, 8.6], [-0.04, 0.05, 8.6], [-12.95, 1.49, 9.13], [-13.1, 4.46, 9.51], [-11.49, 4.46, 9.62], [-10.79, 5.75, 10.31], [-10.79, 3.16, 10.3], [-11.83, 1.49, 10.85], [-14.17, 4.46, 11.42], [-13.16, 0.19, 12.02], [-13.16, 2.78, 12.02], [-13.87, 1.49, 12.73], [-10.75, 1.49, 12.75], [-10.53, 4.46, 13.13], [-11.85, 2.97, 13.68], [-11.85, 0.0, 13.68], [-13.16, 1.49, 14.23], [-12.95, 4.46, 14.61], [-9.83, 4.46, 14.63], [-10.54, 5.75, 15.33], [-10.54, 3.16, 15.33], [-9.52, 1.49, 15.94], [-11.89, 4.46, 16.47], [-12.91, 0.19, 17.08], [-12.91, 2.78, 17.08], [-12.2, 1.49, 17.79], [-10.58, 1.49, 17.81], [-10.8, 4.46, 18.19], [0.0, 2.97, 18.74], [0.0, 0.0, 18.74], [-12.9, 1.49, 19.29], [-13.12, 4.46, 19.66], [-11.5, 4.46, 19.69], [-10.79, 5.75, 20.39], [-10.79, 3.16, 20.39], [-11.82, 1.49, 21.01], [-14.2, 4.46, 21.58], [-13.17, 0.18, 22.16], [-13.17, 2.79, 22.16], [-13.87, 1.48, 22.86], [-10.73, 1.49, 22.88], [-10.58, 4.46, 23.31], [-11.84, 2.99, 23.86], [-11.84, 5.92, 23.86], [-13.1, 1.49, 24.35], [-12.96, 4.46, 24.75], [-9.77, 4.46, 24.77], [-10.36, 5.81, 25.49], [-10.36, 3.1, 25.49], [-9.23, 1.49, 25.85], [-8.32, 1.49, 38.12], [-9.74, 5.94, 36.79], [-8.32, 1.49, 35.23], [-9.74, 0.0, 33.74], [-8.32, 1.49, 32.29], [-9.68, 0.04, 30.67], [-8.28, 1.49, 28.87], [-9.97, 5.79, 27.74], [-5.48, 1.49, 38.12], [-6.9, 5.94, 36.79], [-5.48, 1.49, 35.23], [-6.9, 0.0, 33.74], [-5.49, 1.49, 32.25], [-6.95, 0.05, 30.66], [-5.49, 1.48, 29.1], [-6.68, 5.82, 27.55], [-2.63, 1.49, 38.12], [-4.05, 5.94, 36.79], [-2.63, 1.49, 35.23], [-4.06, 0.0, 33.74], [-2.64, 1.49, 32.26], [-4.08, 0.02, 30.72], [-2.58, 1.48, 29.27], [-3.92, 5.77, 27.89], [-14.01, 1.49, 38.12], [-1.21, 5.94, 36.79], [-14.01, 1.49, 35.23], [-1.21, 0.0, 33.74], [-13.99, 1.49, 32.29], [-1.18, 0.04, 30.75], [-14.05, 1.49, 29.01], [-1.39, 5.81, 27.66], [-11.16, 1.49, 38.12], [-12.59, 5.94, 36.79], [-11.16, 1.49, 35.23], [-12.59, 0.0, 33.74], [-11.16, 1.49, 32.22], [-12.63, 0.03, 30.7], [-11.17, 1.49, 29.25], [-12.49, 5.75, 27.75], [-8.32, 4.46, 38.12], [-9.74, 2.97, 36.79], [-8.32, 4.46, 35.23], [-9.74, 2.97, 33.74], [-8.32, 4.46, 32.23], [-9.68, 2.94, 30.67], [-8.27, 4.46, 29.1], [-9.97, 3.12, 27.74], [-5.48, 4.46, 38.12], [-6.9, 2.97, 36.79], [-5.48, 4.46, 35.23], [-6.9, 2.97, 33.74], [-5.51, 4.46, 32.22], [-6.94, 2.92, 30.66], [-5.55, 4.46, 29.31], [-6.68, 3.09, 27.55], [-2.63, 4.46, 38.12], [-4.05, 2.97, 36.79], [-2.63, 4.46, 35.23], [-4.06, 2.97, 33.74], [-2.64, 4.46, 32.24], [-4.08, 2.95, 30.72], [-2.55, 4.46, 29.46], [-3.92, 3.15, 27.89], [-14.01, 4.46, 38.12], [-1.21, 2.97, 36.79], [-14.01, 4.46, 35.23], [-1.21, 2.97, 33.74], [-14.0, 4.46, 32.26], [-1.18, 2.93, 30.75], [-14.08, 4.45, 29.23], [-1.4, 3.1, 27.66], [-11.16, 4.46, 38.12], [-12.59, 2.97, 36.79], [-11.16, 4.46, 35.23], [-12.59, 2.97, 33.74], [-11.15, 4.46, 32.2], [-12.63, 2.94, 30.7], [-11.16, 4.46, 29.44], [-12.49, 3.16, 27.75]], "largest_force_eV_per_A": 0.042}, "run_times": ["structure search with the learned potential PET-MAD and D3 (248 atoms): 548 s on 16 vCPUs (AMD EPYC).", "r²SCAN+rVV10 potentials and edges of a bulk crystal in our DFT code (28 atoms): 7 s on 16 vCPUs (Intel Xeon).", "HSE06 band edges of a bulk crystal in our DFT code (28 atoms): 14 s on 16 vCPUs (Intel Xeon).", "r²SCAN+rVV10 relaxation of a slab in our DFT code, 5 runs (80 to 248 atoms): 134 to 1,519 s each on 16 vCPUs (AMD EPYC, Intel Xeon).", "r²SCAN+rVV10 single point of a slab in our DFT code, 5 runs (80 to 248 atoms): 78 to 1,837 s each on 16 vCPUs (AMD EPYC, Intel Xeon)."]}